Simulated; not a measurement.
{"title": "A radical breaks one of a surface atom's bonds (the etchant: Cl; the surface: Si(100)-(2×1), with one Cl on each dimer atom; the site: 1; the bond: to *Si (a back bond); the atom's end groups: Cl₃; the atom's bonds to the solid: 1; the atom that the radical attacks: the reacting one; the earlier steps: 2 × Cl₂; the reacting element: C)", "sort": "a radical breaks one of a surface atom's bonds", "series": [{"series": "A radical breaks one of a surface atom's bonds (the etchant: Cl; the surface: Si(100)-(2×1), with one Cl on each dimer atom; the site: 1; the bond: to *Si (a back bond); the atom's end groups: Cl₃; the atom's bonds to the solid: 1; the atom that the radical attacks: the reacting one; the earlier steps: 2 × Cl₂)", "what_changes": "the reacting element", "here": "C"}, {"series": "A radical breaks one of a surface atom's bonds (the etchant: Cl; the surface: Si(100)-(2×1), with one Cl on each dimer atom; the site: 1; the atom's end groups at first: Cl; the atom that the radical attacks: the reacting one; the reacting element: C; the kind of bond: one to the solid; the earlier steps' gas: Cl₂)", "what_changes": "the number of earlier steps on that atom, and where an atom has unlike bonds the one that breaks", "here": "2, (*Si)CCl₃, bond to *Si (a back bond)"}, {"series": "A radical breaks one of a surface atom's bonds (the etchant: X; the surface: Si(100)-(2×1), with one X on each dimer atom; the site: 1; the bond: to *Si (a back bond); the atom's end groups: X₃; the atom's bonds to the solid: 1; the atom that the radical attacks: the reacting one; the earlier steps: 2 × X₂; the reacting element: C)", "what_changes": "the halogen X", "here": "Cl"}], "method": "The structures were to be converged with r²SCAN+rVV10 on a slab, in VASP 6.6.1, after any search for them with a learned potential.", "no_result": "The potential found no product of an earlier step that holds together. ", "run_times": ["r²SCAN+rVV10 relaxation in VASP, with the learned potential PET-MAD choosing the steps, 2 runs (80 atoms): 346 to 830 s each on 16 vCPUs (AMD EPYC, Intel Xeon).", "r²SCAN+rVV10 single point in VASP, after a rough start in RPBE, 3 runs (80 to 82 atoms): 306 to 462 s each on 32 vCPUs (AMD EPYC).", "search for the lowest product with the learned potential PET-MAD and D3(BJ), 2 runs (82 to 84 atoms): 188 to 259 s each on 16 vCPUs (AMD EPYC).", "r²SCAN+rVV10 relaxation of a molecule in VASP, with the learned potential PET-MAD choosing the steps (2 atoms): 92 s on 8 vCPUs (AMD EPYC).", "r²SCAN+rVV10 single point of a molecule in VASP, after a rough start in RPBE (2 atoms): 130 s on 8 vCPUs (AMD EPYC).", "r²SCAN+rVV10 relaxation in VASP, with the learned potential PET-MAD choosing the steps (82 atoms): 475 s on 32 vCPUs (AMD EPYC)."]}